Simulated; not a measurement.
{"formula": "Ba4LuPt3O12", "space_group": "C2/m", "property": "orbital make-up of the electronic states", "method": {"name": "r²SCAN, with Löwdin's projections of the states", "program": "our DFT code", "known_error": "In our tests on 61 crystals, our DFT code and VASP agreed within 0.05 eV on a centre and 1 point on a share nine times in ten, but another choice of orbitals often changes a share by 10 to 60% of itself, and typically moves a centre by 0.1 eV, or by 0.3 for an early metal's d and 0.7 for a metal's p."}, "notes": ["Our DFT code projects the states on free atoms' orbitals, made orthogonal by Löwdin's method, and our own script averages over energy, so counts and shares are approximate.", "A shell's centre is the mean energy of the middle 80% of its filled states, over all its element's atoms, and its marks are the means around their 10% and 90% points. Its count includes its share of the bonds, so a formally empty shell has one too.", "What a shell has below the lowest energy that is counted, as in the 2s bands of N, O and F, is left out, so its count can be short.", "Energies are from the Fermi level, and states are counted down to −12 eV, or −17 for Ba 5p. A shell may have gaps between its marks, so its centre is a mean and needn't be a level. Weight in a distant band can pull a mark far out, and the centre too.", "Densities of states are of both spins, and are converged to about 5%, except beside narrow peaks and in dips. Those at the Fermi level are averaged over about 0.1 eV, so beside a steep edge they take in its tail.", "The rest of the states lies in shells that aren't named, such as most elements' outer s, or in no orbital, as between the atoms. Most metals' empty p shells aren't projected on, so their neighbours' counts and shares take in part of that weight.", "The empty d shell of Ba is projected on for the shares, and not for the counts.", "The d shells of Ba and Lu are wide enough to take in part of the neighbours' states, so their weight in the filled states and at the Fermi level can be too high.", "r²SCAN puts Lu's filled 4f levels too high, so their centre is too shallow.", "These states are calculated without spin–orbit coupling, which would split Ba 5p, Lu 4f and Pt 5d.", "The remaining notes are on the crystal's structure and ground state.", "Without a U, r²SCAN can turn an insulating oxide or halide with moments into a metal.", "r²SCAN can give a metal moments that are too large, or that the real one lacks, and can choose the wrong order."], "caution": "The crystal's structure or ground state is in some doubt; see the notes after the results.", "structure": {"cell": {"a": 10.12, "b": 5.826, "c": 10.973, "beta": 112.96}, "sites": [["Ba", "4i", 0.1303, 0, 0.3709], ["Ba", "4i", 0.2781, 0, 0.8667], ["Lu", "2a", 0, 0, 0], ["Pt", "2d", 0, 0.5, 0.5], ["Pt", "4i", 0.4289, 0, 0.2317], ["O", "4i", 0.2317, 0, 0.0957], ["O", "4i", 0.378, 0, 0.6091], ["O", "8j", 0.0132, 0.2558, 0.863], ["O", "8j", 0.1138, 0.2768, 0.6454]], "relaxed_in": "r²SCAN", "starting_structure": "a guess, made by putting other elements into another crystal's structure, and relaxing or resizing it with learned potentials"}, "values": {"filled_shells": {"Ba 5p": {"electrons_per_atom": 5.9, "centre_eV": -11.52, "lower_mark_eV": -11.9, "upper_mark_eV": -10.5}, "Lu 5d": {"electrons_per_atom": 1.4, "centre_eV": -3.29, "lower_mark_eV": -7.7, "upper_mark_eV": -1.1}, "Lu 4f": {"electrons_per_atom": 14.0, "centre_eV": -2.2, "lower_mark_eV": -2.6, "upper_mark_eV": -1.6}, "Pt 5d": {"electrons_per_atom": 7.6, "centre_eV": -4.08, "lower_mark_eV": -6.5, "upper_mark_eV": -0.4}, "O 2p": {"electrons_per_atom": 5.0, "centre_eV": -3.03, "lower_mark_eV": -6.1, "upper_mark_eV": -0.8}}, "states_at_the_fermi_level_per_eV_per_atom": 0.4, "mean_states_per_eV_per_atom_in_ranges_from_the_fermi_level": {"−1.5 to 0 eV": 0.73, "−0.3 to 0 eV": 0.91, "0 to 0.3 eV": 0.16, "0 to 1.5 eV": 0.033}, "shares_at_the_fermi_level_percent": {"O 2p": 57, "Pt 5d": 37, "Ba 5d": 3, "Lu 4f": 1, "the rest": 2}, "states_at_the_fermi_level_per_eV_per_atom_of_its_element": {"Ba 5d": 0.058, "Lu 5d": 0.017, "Lu 4f": 0.07, "Pt 5d": 0.99, "O 2p": 0.38}}, "ground_state": {"method": "r²SCAN", "program": "our DFT code", "energy_above_hull_meV_per_atom": 5, "magnetic_order": "ferromagnetic", "kind_of_order_is_decided_in_this_method": false}, "notes_on_the_results": {"notes": ["Within 1.5 eV of the Fermi level the density of states, per eV and atom and averaged over about 0.1 eV, is highest (1.03) at −1.35 eV. Within 1.5 eV of the Fermi level it is lowest (0.000) at +1.35 eV.", "The remaining notes are on the crystal's structure and ground state.", "The magnetic order is undecided, since a rougher run with opposed spins, which are slight within the atomic spheres, ended near or below parallel spins and wasn't followed up.", "The ground state's Fermi level lies about 0.2 eV below a gap of about 2.3 eV, with 1 hole between them for every 20 atoms. A functional without exact exchange, or a high symmetry, can spread out a carrier that the real crystal traps."]}, "run_times": {"this_property": ["Our DFT code, r²SCAN single point with density of states, 2 runs (20 atoms, 8×8×8 k-mesh, 14×14×14 k-mesh for the density of states, spin-polarised): 9.7 to 15 min each on 16 vCPUs (Intel Xeon).", "Of these, the runs added for the analysis of the shells (methods run: r²SCAN) used 2.6 vCPU-hours.", "Of these, the runs added for the analysis of the Fermi level (methods run: r²SCAN) used 4.0 vCPU-hours.", "A calculation may also rest on runs that weren't added for it."]}}